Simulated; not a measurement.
{"material": "R-3m HgIn(10-14) on P6₃cm YInO₃(11-20)", "family": "metals on semiconductors and insulators", "design": {"substrate": "YInO3", "film": "HgIn", "fit": 1}, "method": "One abrupt interface between two stoichiometric slabs in vacuum, at 0 K, with the film strained to the substrate. Indices are on the axes of each space group's standard setting. Each crystal was relaxed beforehand in r²SCAN+rVV10 in VASP. The learned potential PET-MAD ranked its faces and endings, and with D3 chose the arrangement, and but for magnetic metals and some other magnets set the film's thinning and inner displacements and each slab's far face, which DFT holds as they are. r²SCAN+rVV10 in our DFT code (PAW, 480 eV, dipole correction) relaxed up to 6 Å on each side of the interface, and the same atoms of each slab alone, for up to three pairs of endings. The values are those of the pair with the highest work of separation less the cost of its two cuts, which is the potential's less what the bare slabs gain in DFT. Band edges are those of the unstrained bulk crystals in HSE06, plus any spin–orbit shift from r²SCAN in VASP, lined up by the atoms' potentials in each slab's middle, and followed to the interface along any field there.", "check_against_measurements": {"summary": "The barriers were compared with published measurements on 249 pairs, whatever face was measured and with a pair's two barriers related by its measured gap, and were 0.45 eV off for electrons and 0.53 for holes (root mean square), with the largest misses on wide gaps. Their differences between two substrates under one metal beat predicting none, though for electrons only narrowly without the gaps of over 5 eV, but those between two metals on one substrate didn't: they were 0.44 eV off against 0.38, though 70% of those measured at 0.2 eV or more had the right sign. The works were compared with those of 62 pairs, mostly from liquid drops on ceramics or glass and then raised by 28% (the median by which the solid metals' calculated surface energies exceed their liquids' measured surface tensions), and were 0.76 J/m² too high on average, most of all on nitrides, SiC and diamond, and their differences were worse than predicting none (1.04 against 0.54 J/m²). The dipole is unchecked. Where two metals' barriers were calculated to differ by 0.65 eV or more, the measured difference was typically a third of that, so a ranking of metals is the calculation's, and may not hold in real contacts. The 25 electron barriers that were calculated at 0.6 eV or less, with 1.5 eV or more for holes, were 0.5 eV too low on average. About a fifth of the library was added after this comparison: most of its magnets, ordered alloys and semimetals, every crystal of over 24 atoms, and those with Pr, Nd or a noble gas. Eleven electron barriers with those metals, seven of them Cr's, were then 0.77 eV off, or 0.43 without Cr on BN, which was 2.2 eV too low. Three more were stopped unfinished.", "properties": {"electron barrier": {"bar": "missed, with an error in a change of substrate of 0.63 eV, against a bar of 0.40 and 1.31 for predicting no change", "least_change_taken_as_resolved": "0.65 eV"}, "hole barrier": {"bar": "missed, with an error in a change of substrate of 0.80 eV, against a bar of 0.40 and 1.71 for predicting no change", "least_change_taken_as_resolved": "0.8 eV"}}, "failed": {"a barrier's change between two metals on one substrate": "an error of 0.44 eV, against a bar of 0.40 and 0.38 for predicting no change", "work of separation": "an error in a change of 1.04 J/m², against a bar of 0.45 and 0.54 for predicting no change"}}, "known_limit": "Against measurements of liquid metals on crystals with a gap, this method's works of separation did worse than predicting no change. They are those of ideal, clean faces, and can be many times the measured ones, above all on diamond, SiC and nitrides.", "warnings": ["Only those faces of YInO₃ that have small cells were tried, so it may have one of lower energy.", "Nothing tests how far the two crystals would react in time, or whether this interface could be grown. Other faces, endings or oxygen contents can give very different values."], "caution": "Some of these results are doubtful; see the notes after them.", "substrate": {"formula": "YInO3", "space_group": "P6_3cm", "lattice_lengths_A": [6.275, 6.275, 12.263], "face": "(11-20)", "cells_in_the_ending": 1, "outer_planes_before_relaxing": "In₃O₅, O at 0.4 Å, Y₆O₆ at 1.2 Å, In₃O₅ at 2.2 Å", "on_the_relaxed_bare_face": "each element's outermost atom lies at a depth of 0.0 Å for O, 0.2 Å for In and 1.2 Å for Y", "hse06_gap_eV": 3.57, "r2scan_rvv10_gap_without_spin_orbit_coupling_eV": 2.59, "spin_orbit_coupling_included": true, "bare_ionisation_energy_eV": 6.85, "bare_electron_affinity_eV": 3.27}, "film": {"formula": "HgIn", "space_group": "R-3m", "lattice_lengths_A": [3.67, 3.67, 12.975], "face": "(10-14)", "cells_in_the_ending": 1, "outer_planes_before_relaxing": "HgIn, HgIn at 2.3 Å", "on_the_relaxed_bare_face": "each element's outermost atom lies at a depth of 0.0 Å for Hg and 0.2 Å for In", "note": "The lattice lengths are the unstrained crystal's, and the bare levels the strained film's.", "bare_work_function_eV": 4.26}, "fit": "6 cells of HgIn(10-14) on 1 of YInO₃(11-20), with [1-210] along [1-100], in 133.3 Å² and 252 atoms; the film is strained by +1.3% and −1.3% in the plane and +0.4% along its normal", "values": {"electron_barrier_eV": 0.33, "hole_barrier_eV": 3.24, "work_of_separation_J_per_m2": 0.96, "shortest_distance_across_A": 2.17, "interface_dipole_eV": 0.66}, "standard_errors": {"electron_barrier_eV": 0.2, "hole_barrier_eV": 0.2, "interface_dipole_eV": 0.2}, "definitions": {"electron_barrier_eV": "The substrate's conduction edge less the Fermi level.", "hole_barrier_eV": "The Fermi level less the substrate's valence edge.", "work_of_separation_J_per_m2": "The energy to part the interface into two relaxed slabs, with the film still strained.", "shortest_distance_across_A": "The shortest distance between an atom of the substrate and one of the film.", "interface_dipole_eV": "How far joining raises the film's levels against the substrate's, from where a common vacuum level puts them.", "standard_errors": "Rough allowances for tied endings, a field in a slab, charge in r²SCAN's bands or a semimetal's gap on the k-mesh. They aren't statistical, and leave out the method's own error."}, "search": ["the learned potential PET-MAD, with D3's dispersion, relaxed 32 placings, and has a work of separation of 0.99 J/m² for this one", "YInO₃ ends, before relaxing and in one cell of its face, in In₃O₅, O at 0.4 Å, Y₆O₆ at 1.2 Å, In₃O₅ at 2.2 Å", "HgIn ends, before relaxing and in one cell of its face, in HgIn, HgIn at 2.3 Å"], "other_endings": [], "bonding": "shortest distance across 2.17 Å (In–O, the film's atom first); contacts within 1.17 times their covalent radii and 0.7 Å of both atoms' shortest: In–O 4.5 per nm² at 2.17–2.26 Å, Hg–In 4.5 per nm² at 2.90–2.99 Å", "structure": {"cell_A": [[10.869, 0.0, 0.0], [0.0, 12.263, 0.0], [0.0, 0.0, 44.8]], "symbols": "O O O In In In O O O Y Y Y Y Y Y O O O O O O O O O In In In O O O O O O In In In O O O Y Y Y Y Y Y O O O O O O O O O In In In O O O O O O In In In O O O Y Y Y Y Y Y O O O O O O O O O In In In O O O O O O In In In O O O Y Y Y Y Y Y O O O O O O O O O In In In O O O O O O In In In O O O Y Y Y Y Y Y O O O O O O O O O In In In O O O O O O In In In O O O Y Y Y Y Y Y O O O O O O O O O In In In O O O Hg In Hg In Hg In Hg In Hg In Hg In Hg In Hg In Hg In Hg In Hg In Hg In Hg In Hg In Hg In Hg In Hg In Hg In Hg In Hg In Hg In Hg In Hg In Hg In Hg In Hg In Hg In Hg In Hg In Hg In Hg In Hg In Hg In Hg In Hg In Hg In", "substrate_atoms": 180, "positions_from_the_learned_potential_A": [[0.0, 7.45, 6.57], [7.38, 11.36, 6.71], [3.5, 11.36, 6.71], [0.0, 9.47, 6.82], [7.25, 9.35, 6.83], [3.63, 9.35, 6.83], [7.14, 7.33, 6.75], [3.74, 7.34, 6.75], [0.0, 11.48, 6.86], [5.44, 12.05, 7.88], [5.44, 6.12, 7.79], [1.85, 0.36, 7.83], [9.1, 6.65, 7.83], [9.02, 0.36, 7.83], [1.78, 6.65, 7.83], [5.44, 3.82, 7.78], [5.44, 9.69, 7.88], [1.82, 2.72, 7.75], [9.07, 9.06, 7.87], [9.05, 2.72, 7.75], [1.81, 9.06, 7.87], [0.0, 5.35, 8.54], [3.85, 1.12, 8.7], [7.02, 1.12, 8.69], [3.62, 3.26, 8.65], [7.25, 3.26, 8.65], [0.0, 3.21, 8.64], [3.39, 5.39, 8.83], [7.48, 5.39, 8.83], [0.0, 1.06, 8.96], [5.44, 7.25, 9.68], [2.0, 11.48, 9.77], [8.87, 11.48, 9.77], [5.44, 9.35, 9.93], [1.82, 9.41, 9.92], [9.05, 9.41, 9.92], [1.63, 7.3, 9.95], [9.24, 7.3, 9.95], [5.44, 11.43, 10.06], [0.0, 12.23, 10.89], [0.0, 6.01, 10.88], [7.24, 0.44, 10.89], [3.61, 6.46, 10.88], [3.63, 0.44, 10.89], [7.26, 6.46, 10.88], [0.0, 3.62, 10.83], [0.0, 9.81, 10.9], [7.25, 2.94, 10.84], [3.62, 9.0, 10.91], [3.62, 2.94, 10.84], [7.25, 9.0, 10.9], [5.43, 5.33, 11.74], [9.21, 1.15, 11.84], [1.66, 1.15, 11.84], [9.06, 3.25, 11.93], [1.81, 3.25, 11.93], [5.43, 3.25, 11.93], [8.9, 5.33, 12.02], [1.97, 5.33, 12.02], [5.43, 1.15, 12.1], [0.0, 7.28, 12.8], [7.4, 11.46, 12.88], [3.46, 11.46, 12.88], [0.0, 9.38, 12.97], [7.25, 9.38, 12.97], [3.62, 9.38, 12.97], [7.1, 7.28, 13.06], [3.77, 7.28, 13.06], [0.0, 11.46, 13.15], [5.43, 12.2, 14.02], [5.43, 6.07, 14.02], [1.81, 0.37, 14.02], [9.06, 6.51, 14.02], [9.06, 0.37, 14.02], [1.81, 6.51, 14.02], [5.43, 3.65, 14.02], [5.43, 9.78, 14.02], [1.81, 2.91, 14.02], [9.06, 9.04, 14.02], [9.06, 2.91, 14.02], [1.81, 9.04, 14.02], [0.0, 5.33, 14.88], [3.77, 1.15, 14.98], [7.1, 1.15, 14.98], [3.62, 3.25, 15.06], [7.25, 3.25, 15.06], [0.0, 3.25, 15.06], [3.46, 5.33, 15.15], [7.4, 5.33, 15.15], [0.0, 1.15, 15.24], [5.43, 7.28, 15.93], [1.97, 11.46, 16.02], [8.9, 11.46, 16.02], [5.43, 9.38, 16.11], [1.81, 9.38, 16.11], [9.06, 9.38, 16.11], [1.66, 7.28, 16.2], [9.21, 7.28, 16.2], [5.43, 11.46, 16.29], [0.0, 12.2, 17.15], [0.0, 6.07, 17.15], [7.25, 0.37, 17.15], [3.62, 6.51, 17.15], [3.62, 0.37, 17.15], [7.25, 6.51, 17.15], [0.0, 3.65, 17.15], [0.0, 9.78, 17.15], [7.25, 2.91, 17.15], [3.62, 9.04, 17.15], [3.62, 2.91, 17.15], [7.25, 9.04, 17.15], [5.43, 5.33, 18.02], [9.21, 1.15, 18.11], [1.66, 1.15, 18.11], [9.06, 3.25, 18.2], [1.81, 3.25, 18.2], [5.43, 3.25, 18.2], [8.9, 5.33, 18.29], [1.97, 5.33, 18.29], [5.43, 1.15, 18.37], [0.0, 7.28, 19.07], [7.4, 11.46, 19.15], [3.46, 11.46, 19.15], [0.0, 9.38, 19.25], [7.25, 9.38, 19.25], [3.62, 9.38, 19.25], [7.1, 7.28, 19.34], [3.77, 7.29, 19.34], [10.87, 11.46, 19.44], [5.44, 12.16, 20.25], [5.44, 6.06, 20.23], [1.82, 0.36, 20.24], [9.07, 6.54, 20.25], [9.04, 0.36, 20.25], [1.8, 6.54, 20.25], [5.44, 3.65, 20.31], [5.43, 9.76, 20.31], [1.81, 2.9, 20.31], [9.06, 9.06, 20.31], [9.05, 2.9, 20.31], [1.81, 9.06, 20.31], [10.87, 5.29, 21.16], [3.8, 1.18, 21.22], [7.07, 1.17, 21.26], [3.62, 3.28, 21.34], [7.25, 3.27, 21.37], [10.86, 3.21, 21.35], [3.44, 5.35, 21.41], [7.43, 5.34, 21.43], [10.87, 1.11, 21.5], [5.43, 7.23, 22.14], [2.04, 11.5, 22.28], [8.83, 11.51, 22.3], [5.44, 9.37, 22.43], [1.81, 9.38, 22.44], [9.05, 9.39, 22.45], [1.59, 7.25, 22.45], [9.27, 7.25, 22.45], [5.44, 11.49, 22.56], [0.01, 12.16, 23.29], [10.86, 5.96, 23.29], [7.23, 0.44, 23.33], [3.6, 6.55, 23.26], [3.65, 0.46, 23.26], [7.26, 6.56, 23.27], [10.85, 3.55, 23.45], [10.87, 9.89, 23.35], [7.26, 2.88, 23.46], [3.63, 8.9, 23.36], [3.63, 2.91, 23.44], [7.24, 8.9, 23.38], [5.44, 5.45, 24.37], [9.19, 0.96, 24.57], [1.72, 1.02, 24.47], [9.06, 3.2, 24.7], [1.82, 3.22, 24.66], [5.43, 3.26, 24.66], [8.9, 5.43, 24.58], [1.94, 5.43, 24.55], [5.42, 1.0, 24.71], [9.26, 12.05, 38.23], [9.26, 2.85, 37.84], [7.45, 1.3, 35.74], [7.45, 10.57, 35.64], [9.26, 3.47, 33.42], [9.26, 0.4, 33.42], [7.41, 12.12, 31.06], [7.4, 2.92, 31.05], [9.17, 1.65, 28.89], [9.78, 9.83, 29.11], [8.48, 9.4, 25.96], [9.66, 12.24, 26.49], [9.26, 5.92, 38.23], [9.26, 8.98, 37.84], [7.45, 7.43, 35.74], [7.45, 4.43, 35.64], [9.26, 9.6, 33.42], [9.26, 6.53, 33.42], [7.46, 6.17, 30.99], [7.49, 9.09, 31.06], [10.7, 7.46, 27.6], [9.15, 4.82, 28.94], [7.24, 3.21, 26.98], [8.34, 6.37, 26.48], [2.01, 12.05, 38.23], [2.01, 2.85, 37.84], [0.2, 1.3, 35.74], [0.2, 10.57, 35.64], [2.02, 3.47, 33.42], [2.02, 0.4, 33.42], [0.08, 11.78, 31.14], [0.14, 2.53, 31.19], [1.85, 1.61, 28.92], [1.98, 10.77, 29.09], [1.52, 9.39, 25.9], [1.8, 0.04, 26.42], [2.01, 5.92, 38.23], [2.01, 8.98, 37.84], [0.2, 7.43, 35.74], [0.2, 4.43, 35.64], [2.02, 9.6, 33.42], [2.02, 6.53, 33.42], [0.09, 5.54, 31.14], [0.23, 8.44, 31.44], [2.32, 7.82, 29.18], [1.99, 4.7, 29.07], [0.07, 3.41, 26.98], [2.37, 6.38, 26.46], [5.64, 12.05, 38.23], [5.64, 2.85, 37.84], [3.82, 1.3, 35.74], [3.83, 10.57, 35.64], [5.64, 3.47, 33.42], [5.64, 0.4, 33.42], [3.91, 12.12, 30.97], [3.81, 2.86, 31.12], [5.42, 1.64, 28.89], [7.25, 11.44, 28.18], [4.73, 9.34, 25.88], [4.85, 12.22, 26.52], [5.64, 5.92, 38.23], [5.64, 8.98, 37.84], [3.82, 7.43, 35.74], [3.83, 4.43, 35.64], [5.64, 9.6, 33.42], [5.64, 6.53, 33.42], [3.88, 6.02, 31.12], [4.04, 9.17, 31.08], [5.84, 8.66, 28.62], [5.61, 4.85, 29.01], [3.67, 3.35, 26.96], [5.36, 6.4, 26.4]], "relaxed_positions_A": [[0.0, 7.45, 6.57], [7.38, 11.36, 6.71], [3.5, 11.36, 6.71], [0.0, 9.47, 6.82], [7.25, 9.35, 6.83], [3.63, 9.35, 6.83], [7.14, 7.33, 6.75], [3.74, 7.34, 6.75], [0.0, 11.48, 6.86], [5.44, 12.05, 7.88], [5.44, 6.12, 7.79], [1.85, 0.36, 7.83], [9.1, 6.65, 7.83], [9.02, 0.36, 7.83], [1.78, 6.65, 7.83], [5.44, 3.82, 7.78], [5.44, 9.69, 7.88], [1.82, 2.72, 7.75], [9.07, 9.06, 7.87], [9.05, 2.72, 7.75], [1.81, 9.06, 7.87], [0.0, 5.35, 8.54], [3.85, 1.12, 8.7], [7.02, 1.12, 8.69], [3.62, 3.26, 8.65], [7.25, 3.26, 8.65], [0.0, 3.21, 8.64], [3.39, 5.39, 8.83], [7.48, 5.39, 8.83], [0.0, 1.06, 8.96], [5.44, 7.25, 9.68], [2.0, 11.48, 9.77], [8.87, 11.48, 9.77], [5.44, 9.35, 9.93], [1.82, 9.41, 9.92], [9.05, 9.41, 9.92], [1.63, 7.3, 9.95], [9.24, 7.3, 9.95], [5.44, 11.43, 10.06], [0.0, 12.23, 10.89], [0.0, 6.01, 10.88], [7.24, 0.44, 10.89], [3.61, 6.46, 10.88], [3.63, 0.44, 10.89], [7.26, 6.46, 10.88], [0.0, 3.62, 10.83], [0.0, 9.81, 10.9], [7.25, 2.94, 10.84], [3.62, 9.0, 10.91], [3.62, 2.94, 10.84], [7.25, 9.0, 10.9], [5.43, 5.33, 11.74], [9.21, 1.15, 11.84], [1.66, 1.15, 11.84], [9.06, 3.25, 11.93], [1.81, 3.25, 11.93], [5.43, 3.25, 11.93], [8.9, 5.33, 12.02], [1.97, 5.33, 12.02], [5.43, 1.15, 12.1], [0.0, 7.28, 12.8], [7.4, 11.46, 12.88], [3.46, 11.46, 12.88], [0.0, 9.38, 12.97], [7.25, 9.38, 12.97], [3.62, 9.38, 12.97], [7.1, 7.28, 13.06], [3.77, 7.28, 13.06], [0.0, 11.46, 13.15], [5.43, 12.2, 14.02], [5.43, 6.07, 14.02], [1.81, 0.37, 14.02], [9.06, 6.51, 14.02], [9.06, 0.37, 14.02], [1.81, 6.51, 14.02], [5.43, 3.65, 14.02], [5.43, 9.78, 14.02], [1.81, 2.91, 14.02], [9.06, 9.04, 14.02], [9.06, 2.91, 14.02], [1.81, 9.04, 14.02], [0.0, 5.33, 14.88], [3.77, 1.15, 14.98], [7.1, 1.15, 14.98], [3.62, 3.25, 15.06], [7.25, 3.25, 15.06], [0.0, 3.25, 15.06], [3.46, 5.33, 15.15], [7.4, 5.33, 15.15], [0.0, 1.15, 15.24], [5.43, 7.28, 15.93], [1.97, 11.46, 16.02], [8.9, 11.46, 16.02], [5.43, 9.38, 16.11], [1.81, 9.38, 16.11], [9.06, 9.38, 16.11], [1.66, 7.28, 16.2], [9.21, 7.28, 16.2], [5.43, 11.46, 16.29], [0.0, 12.2, 17.15], [0.0, 6.07, 17.15], [7.25, 0.37, 17.15], [3.62, 6.51, 17.15], [3.62, 0.37, 17.15], [7.25, 6.51, 17.15], [0.0, 3.65, 17.15], [0.0, 9.78, 17.15], [7.25, 2.91, 17.15], [3.62, 9.04, 17.15], [3.62, 2.91, 17.15], [7.25, 9.04, 17.15], [5.43, 5.33, 18.02], [9.21, 1.15, 18.11], [1.66, 1.15, 18.11], [9.06, 3.25, 18.2], [1.81, 3.25, 18.2], [5.43, 3.25, 18.2], [8.9, 5.33, 18.29], [1.97, 5.33, 18.29], [5.43, 1.15, 18.37], [0.0, 7.28, 19.07], [7.4, 11.46, 19.15], [3.46, 11.46, 19.15], [0.0, 9.38, 19.25], [7.25, 9.38, 19.25], [3.62, 9.38, 19.25], [7.1, 7.28, 19.31], [3.76, 7.28, 19.31], [10.86, 11.47, 19.41], [5.44, 12.17, 20.26], [5.43, 6.07, 20.24], [1.82, 0.36, 20.26], [9.07, 6.54, 20.26], [9.04, 0.36, 20.27], [1.8, 6.54, 20.26], [5.44, 3.66, 20.3], [5.44, 9.77, 20.3], [1.81, 2.89, 20.3], [9.06, 9.06, 20.3], [9.05, 2.88, 20.3], [1.81, 9.05, 20.3], [10.86, 5.28, 21.14], [3.79, 1.18, 21.21], [7.07, 1.17, 21.25], [3.61, 3.28, 21.36], [7.25, 3.27, 21.38], [10.86, 3.21, 21.36], [3.44, 5.35, 21.39], [7.43, 5.34, 21.4], [10.86, 1.1, 21.49], [5.43, 7.23, 22.12], [2.04, 11.49, 22.26], [8.82, 11.5, 22.28], [5.43, 9.37, 22.45], [1.8, 9.38, 22.45], [9.06, 9.38, 22.45], [1.58, 7.25, 22.42], [9.28, 7.25, 22.42], [5.44, 11.49, 22.54], [-0.01, 12.15, 23.3], [10.85, 5.94, 23.29], [7.22, 0.44, 23.34], [3.6, 6.55, 23.25], [3.65, 0.46, 23.28], [7.26, 6.55, 23.26], [10.84, 3.55, 23.45], [10.86, 9.9, 23.34], [7.26, 2.88, 23.47], [3.62, 8.88, 23.34], [3.63, 2.91, 23.45], [7.24, 8.89, 23.36], [5.44, 5.46, 24.32], [9.16, 0.93, 24.56], [1.71, 1.0, 24.44], [9.06, 3.19, 24.73], [1.81, 3.21, 24.68], [5.44, 3.28, 24.68], [8.91, 5.44, 24.54], [1.93, 5.42, 24.5], [5.42, 1.02, 24.69], [9.29, 12.01, 38.23], [9.29, 2.82, 37.83], [7.47, 1.26, 35.73], [7.48, 10.53, 35.64], [9.29, 3.43, 33.42], [9.29, 0.36, 33.42], [7.44, 12.16, 31.1], [7.44, 2.97, 31.05], [9.15, 1.61, 28.94], [9.85, 9.9, 29.03], [8.49, 9.41, 25.94], [9.59, 12.27, 26.53], [9.29, 5.88, 38.23], [9.29, 8.95, 37.83], [7.47, 7.39, 35.73], [7.48, 4.4, 35.64], [9.29, 9.56, 33.42], [9.29, 6.49, 33.42], [7.49, 6.14, 31.01], [7.53, 9.11, 30.97], [10.71, 7.47, 27.64], [9.2, 4.88, 28.93], [7.25, 3.35, 27.03], [8.35, 6.39, 26.43], [2.04, 12.01, 38.23], [2.04, 2.82, 37.83], [0.23, 1.26, 35.73], [0.23, 10.53, 35.64], [2.04, 3.43, 33.42], [2.04, 0.36, 33.42], [0.11, 11.72, 31.18], [0.17, 2.48, 31.15], [1.93, 1.55, 28.95], [2.05, 10.76, 29.11], [1.69, 9.36, 26.0], [1.72, 0.05, 26.42], [2.04, 5.88, 38.23], [2.04, 8.95, 37.83], [0.23, 7.39, 35.73], [0.23, 4.4, 35.64], [2.04, 9.56, 33.42], [2.04, 6.49, 33.42], [0.12, 5.53, 31.17], [0.25, 8.46, 31.39], [2.35, 7.78, 29.22], [1.95, 4.7, 29.05], [0.07, 3.38, 27.01], [2.35, 6.35, 26.43], [5.66, 12.01, 38.23], [5.66, 2.82, 37.83], [3.85, 1.26, 35.73], [3.85, 10.53, 35.64], [5.67, 3.43, 33.42], [5.67, 0.36, 33.42], [3.88, 12.22, 31.04], [3.85, 2.97, 31.07], [5.53, 1.65, 28.96], [7.1, 11.26, 28.3], [4.95, 9.45, 25.92], [4.82, 12.34, 26.55], [5.66, 5.88, 38.23], [5.66, 8.95, 37.83], [3.85, 7.39, 35.73], [3.85, 4.4, 35.64], [5.67, 9.56, 33.42], [5.67, 6.49, 33.42], [3.86, 6.01, 31.16], [4.07, 9.26, 31.09], [5.68, 8.34, 28.73], [5.6, 4.97, 29.0], [3.7, 3.38, 26.99], [5.33, 6.47, 26.34]], "largest_force_eV_per_A": 0.068}, "notes_on_the_results": {"warnings": ["The Fermi level has reached r²SCAN's own conduction band, whose carriers hold it back, so the barriers are less sure. The edges are read just behind the relaxed atoms.", "The joined cell has rearranged, moving an atom of In in HgIn by 2.3 Å, and another search could end elsewhere.", "In the joined cell, through much of the slab of HgIn, some distances between neighbours have changed by about 0.4 Å beyond any strain, so it may no longer have the structure that is named."]}, "run_times": ["structure search with the learned potential PET-MAD and D3 (252 atoms): 1,148 s on 16 vCPUs (AMD EPYC).", "r²SCAN+rVV10 potentials and edges of a bulk crystal in our DFT code (30 atoms): 14 s on 16 vCPUs (Intel Xeon).", "HSE06 band edges of a bulk crystal in our DFT code (30 atoms): 16 s on 60 vCPUs (AMD EPYC).", "r²SCAN+rVV10 relaxation of a slab in our DFT code, 3 runs (72 to 252 atoms): 178 to 1,204 s each on 16 vCPUs (AMD EPYC, Intel Xeon).", "r²SCAN+rVV10 single point of a slab in our DFT code (252 atoms): 440 s on 60 vCPUs (AMD EPYC).", "r²SCAN+rVV10 single point of a slab in our DFT code, 2 runs (72 to 180 atoms): 91 to 243 s each on 16 vCPUs (AMD EPYC, Intel Xeon)."]}